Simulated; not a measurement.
{"property": "ideal tensile strength", "host": "ZrN", "host_structure": "rock-salt", "load": "tension along [1 1 1]", "hydrostatic_pressure_GPa": 8, "series": ["The ideal strength of rock-salt ZrN in tension along [1 1 1], by pressure"], "definition": "The crystal is stretched along [1 1 1], which is z, with its atoms and the other five stresses relaxed. The x axis is along [1 -1 0]. The pressure, which is negative in tension, is applied first and kept. Strains are from that state, and stresses are beyond it. The ideal strength is the first peak of the true stress against the engineering strain, along a path that keeps the cell's periodicity and the symmetry that the load leaves. It is an upper bound for a crystal with no defects, and real ones usually fail far below it.", "method": "r²SCAN, PBEsol and RPBE each relaxed the crystal and followed its own path, in VASP 6.6.1 (a patched build), in a cell of 2 atoms with 5,832 k-points and Methfessel–Paxton smearing of 0.2 eV. All values are from plane waves to 600 eV and the PAW datasets Zr_sv_GW and N_GW_new. Stresses were corrected for the basis's Pulay stress. An optimiser of ours relaxed whatever the load's symmetry leaves free, until what was left should change the stress by about 1% or 0.02 GPa, though a point, even the peak, can be some 6% high where the crystal is about to give way. The highest point was then nudged, within that symmetry, and relaxed again more tightly. A fall of under 2% or 0.12 GPa isn't counted as a peak. The peak is the highest calculated point, so its strain can be off by half a step, and its stress can be about 2% low. The runs had no spin, and at the highest stress a start from parallel moments found no lower state. r²SCAN's path was tested near its highest stress, and further back if it was unstable there. The test took the phonons by finite displacements (Phonopy), at the 16 wavevectors of a supercell of 32 atoms with 216 k-points, and long waves in every direction from the elastic constants under that stress. It misses instabilities at other wavevectors, and any that has healed by that strain. Wavevectors are in the conventional cell's reciprocal vectors. A long wave's stiffness isn't given where a phonon at Γ is imaginary. There is no spin–orbit coupling, zero-point motion or temperature.", "known_errors": "Values of this sort haven't been checked against measurements. In a sample of cases, a finer k-mesh with less smearing moved most peaks by under 1%, but several metals' by up to 7%. Where a curve pauses, the mesh can also decide whether that pause counts as the first peak, and so change the value severalfold. Single points in a second code, our DFT code, on the same structures gave most peak stresses within 2%, and all over 1 GPa within 6%. A metal's first slope is less certain than its peak. ", "peak_stress_GPa": {"r2SCAN": 105.0, "PBEsol": 103.4, "RPBE": 93.3}, "agreement": "The methods span 11.7 GPa, or 12% of their mean size.", "strain_at_the_peak_percent": {"r2SCAN": 42.5, "PBEsol": 42.5, "RPBE": 42.5}, "how_the_path_ends": {"r2SCAN, PBEsol and RPBE": "The stress passes through a smooth peak."}, "earlier_instability": "In r²SCAN the path becomes unstable at about 21.0% strain and 69.2 GPa, which is 66% of its highest stress, by a soft phonon at q = (0.5, 0.5, 0). Beyond that the crystal would leave this path. It may fail there, or turn into a less symmetric form that carries more, which wasn't followed.", "unstrained_crystal": {"space_group": "Fm-3m (225)", "conventional_cell_to_which_the_indices_refer": {"r2SCAN": {"a_ang": 4.542}, "PBEsol": {"a_ang": 4.511}, "RPBE": {"a_ang": 4.571}}, "structure_r2SCAN": {"cell_ang": [[-1.606, -0.927, 2.623], [1.606, -0.927, 2.623], [0.0, 1.854, 2.623]], "atoms_ang": ["Zr 0.000 0.000 0.000", "N 0.000 0.000 3.934"]}}, "path_r2SCAN": {"columns": ["strain_percent", "stress_GPa", "enthalpy_meV_per_atom", "volume_change_percent", "strain_along_x_percent", "strain_along_y_percent", "the_Zr–N_bond_that_stretches_most_ang"], "rows": ["0.0 | 0.0 | 0.0 | 0.0 | 0.0 | 0.0 | 2.271", "1.0 | 3.41 | 1.2 | 0.4 | -0.3 | -0.3 | 2.274", "2.5 | 8.58 | 7.7 | 1.0 | -0.7 | -0.7 | 2.279", "5.0 | 17.1 | 30.6 | 2.1 | -1.4 | -1.4 | 2.289", "7.5 | 25.7 | 68.3 | 3.1 | -2.1 | -2.1 | 2.299", "10.0 | 34.3 | 120.7 | 4.4 | -2.6 | -2.6 | 2.312", "12.5 | 42.7 | 187.0 | 5.7 | -3.1 | -3.1 | 2.325", "15.0 | 50.9 | 267.0 | 7.1 | -3.5 | -3.5 | 2.34", "17.5 | 58.9 | 360.2 | 8.7 | -3.8 | -3.8 | 2.357", "20.0 | 66.3 | 465.7 | 10.3 | -4.1 | -4.1 | 2.374", "22.5 | 73.2 | 582.6 | 12.0 | -4.4 | -4.4 | 2.393", "25.0 | 79.7 | 710.2 | 13.8 | -4.6 | -4.6 | 2.412", "27.5 | 85.4 | 847.4 | 15.7 | -4.7 | -4.7 | 2.432", "30.0 | 90.6 | 993.3 | 17.6 | -4.9 | -4.9 | 2.453", "32.5 | 95.2 | 1146.9 | 19.6 | -5.0 | -5.0 | 2.475", "35.0 | 99.2 | 1307.4 | 21.7 | -5.0 | -5.0 | 2.497", "37.5 | 102.2 | 1473.4 | 23.9 | -5.1 | -5.1 | 2.52", "40.0 | 104.0 | 1643.0 | 25.8 | -5.2 | -5.2 | 2.542", "42.5 | 105.0 | 1814.4 | 27.3 | -5.5 | -5.5 | 2.562", "45.0 | 104.4 | 1985.1 | 28.8 | -5.7 | -5.7 | 2.583", "47.5 | 102.1 | 2151.8 | 29.7 | -6.2 | -6.2 | 2.601"]}, "tests_of_stability_r2SCAN": {"columns": ["strain_percent", "lowest_phonon", "stiffness_of_the_softest_long_wave_GPa"], "rows": ["15.0 | 2.99 THz at q = (0, 0.5, -0.5) | 77.1", "20.0 | 1.47 THz at q = (0, 0.5, -0.5) | 23.6", "22.5 | 2.78i THz at q = (0.5, 0.5, 0) | -3.1", "25.0 | 5.01i THz at q = (0.5, 0.5, 0) | -30.1", "37.5 | 11.13i THz at q = (1, 0, 0) | –"]}, "path_PBEsol_strain_percent_and_stress_GPa": "0.0 0.0; 1.0 3.35; 2.5 8.43; 5.0 16.8; 7.5 25.4; 10.0 33.9; 12.5 42.2; 15.0 50.6; 17.5 58.5; 20.0 65.9; 22.5 72.8; 25.0 79.2; 27.5 84.9; 30.0 90.0; 32.5 94.6; 35.0 98.4; 37.5 101.0; 40.0 102.9; 42.5 103.4; 45.0 102.3; 47.5 99.7", "path_RPBE_strain_percent_and_stress_GPa": "0.0 0.0; 1.0 3.14; 2.5 7.87; 5.0 15.7; 7.5 23.5; 10.0 31.3; 12.5 38.9; 15.0 46.4; 17.5 53.5; 20.0 60.2; 22.5 66.4; 25.0 72.1; 27.5 77.1; 30.0 81.7; 32.5 85.6; 35.0 88.9; 37.5 91.3; 40.0 92.8; 42.5 93.3; 45.0 92.5; 47.5 90.4", "at_the_highest_stress_r2SCAN": {"space_group": "R-3m (166)", "stresses_xx_yy_zz_yz_xz_xy_GPa_tension_positive": [-0.01, -0.01, 105.0, 0.0, 0.0, 0.0], "bonds_in_the_cell_with_their_lengths_unstrained_and_here_ang": ["6 Zr–N: 2.27 to 2.56"], "structure": {"cell_ang": [[-1.518, -0.876, 3.737], [1.518, -0.876, 3.737], [0.0, 1.753, 3.737]], "atoms_ang": ["Zr 0.000 0.000 0.000", "N 0.000 0.000 5.606"]}}, "run_times": ["r²SCAN relaxation of the crystal, in VASP, 2 runs (2 atoms): 69 to 193 s each on 16 vCPUs (AMD EPYC).", "r²SCAN relaxations along the path, in VASP (2 atoms): 821 s on 16 vCPUs (AMD EPYC).", "r²SCAN single point at the peak, and a trial of moments, in VASP (2 atoms): 232 s on 16 vCPUs (AMD EPYC).", "r²SCAN phonons and stiffness of the unstrained crystal, in VASP (32 atoms): 1,596 s on 32 vCPUs (AMD EPYC).", "r²SCAN phonons and stiffness of the strained crystal, in VASP, 5 runs (32 atoms): 1,439 to 2,545 s each on 32 vCPUs (AMD EPYC, Intel Xeon).", "PBEsol relaxation of the crystal, in VASP (2 atoms): 40 s on 16 vCPUs (AMD EPYC).", "PBEsol relaxations along the path, in VASP (2 atoms): 375 s on 16 vCPUs (Intel Xeon).", "RPBE relaxation of the crystal, in VASP (2 atoms): 21 s on 16 vCPUs (AMD EPYC).", "RPBE relaxations along the path, in VASP (2 atoms): 588 s on 16 vCPUs (AMD EPYC)."]}